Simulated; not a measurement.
{"material": "Fm-3m YH₂(111) on Fm-3m SrF₂(111)", "family": "metals on semiconductors and insulators", "design": {"substrate": "SrF2", "film": "YH2", "fit": 1}, "method": "One abrupt interface between two stoichiometric slabs in vacuum, at 0 K, with the film strained to the substrate. Indices are on the axes of each space group's standard setting. Each crystal was relaxed beforehand in r²SCAN+rVV10 in VASP. The learned potential PET-MAD ranked its faces and endings, and with D3 chose the arrangement, and but for magnetic metals and some other magnets set the film's thinning and inner displacements and each slab's far face, which DFT holds as they are. r²SCAN+rVV10 in our DFT code (PAW, 480 eV, dipole correction) relaxed up to 6 Å on each side of the interface, and the same atoms of each slab alone, for up to three pairs of endings. The values are those of the pair with the highest work of separation less the cost of its two cuts, which is the potential's less what the bare slabs gain in DFT. Band edges are those of the unstrained bulk crystals in HSE06, plus any spin–orbit shift from r²SCAN in VASP, lined up by the atoms' potentials in each slab's middle, and followed to the interface along any field there.", "check_against_measurements": {"summary": "The barriers were compared with published measurements on 249 pairs, whatever face was measured and with a pair's two barriers related by its measured gap, and were 0.45 eV off for electrons and 0.53 for holes (root mean square), with the largest misses on wide gaps. Their differences between two substrates under one metal beat predicting none, though for electrons only narrowly without the gaps of over 5 eV, but those between two metals on one substrate didn't: they were 0.44 eV off against 0.38, though 70% of those measured at 0.2 eV or more had the right sign. The works were compared with those of 62 pairs, mostly from liquid drops on ceramics or glass and then raised by 28% (the median by which the solid metals' calculated surface energies exceed their liquids' measured surface tensions), and were 0.76 J/m² too high on average, most of all on nitrides, SiC and diamond, and their differences were worse than predicting none (1.04 against 0.54 J/m²). The dipole is unchecked. Where two metals' barriers were calculated to differ by 0.65 eV or more, the measured difference was typically a third of that, so a ranking of metals is the calculation's, and may not hold in real contacts. The 25 electron barriers that were calculated at 0.6 eV or less, with 1.5 eV or more for holes, were 0.5 eV too low on average. About a fifth of the library was added after this comparison: most of its magnets, ordered alloys and semimetals, every crystal of over 24 atoms, and those with Pr, Nd or a noble gas. Eleven electron barriers with those metals, seven of them Cr's, were then 0.77 eV off, or 0.43 without Cr on BN, which was 2.2 eV too low. Three more were stopped unfinished.", "properties": {"electron barrier": {"bar": "missed, with an error in a change of substrate of 0.63 eV, against a bar of 0.40 and 1.31 for predicting no change", "least_change_taken_as_resolved": "0.65 eV"}, "hole barrier": {"bar": "missed, with an error in a change of substrate of 0.80 eV, against a bar of 0.40 and 1.71 for predicting no change", "least_change_taken_as_resolved": "0.8 eV"}}, "failed": {"a barrier's change between two metals on one substrate": "an error of 0.44 eV, against a bar of 0.40 and 0.38 for predicting no change", "work of separation": "an error in a change of 1.04 J/m², against a bar of 0.45 and 0.54 for predicting no change"}}, "known_limit": "Against measurements of liquid metals on crystals with a gap, this method's works of separation did worse than predicting no change. They are those of ideal, clean faces, and can be many times the measured ones, above all on diamond, SiC and nitrides. Our DFT code often warns that a k-mesh, which is shifted off Γ, lacks the crystal's symmetry. For 107 bulk crystals with that warning, the HSE06 gaps were within 0.1 eV of VASP's. Its effect on the slabs is untested.", "warnings": ["Nothing tests how far the two crystals would react in time, or whether this interface could be grown. Other faces, endings or oxygen contents can give very different values."], "substrate": {"formula": "SrF2", "space_group": "Fm-3m", "lattice_lengths_A": [5.774, 5.774, 5.774], "face": "(111)", "cells_in_the_ending": 1, "outer_planes_before_relaxing": "F, Sr at 0.8 Å, F at 1.7 Å", "on_the_relaxed_bare_face": "each element's outermost atom lies at a depth of 0.0 Å for F and 0.8 Å for Sr", "hse06_gap_eV": 9.07, "r2scan_rvv10_gap_without_spin_orbit_coupling_eV": 7.5, "spin_orbit_coupling_included": true, "bare_ionisation_energy_eV": 9.4, "bare_electron_affinity_eV": 0.33}, "film": {"formula": "YH2", "space_group": "Fm-3m", "lattice_lengths_A": [5.192, 5.192, 5.192], "face": "(111)", "cells_in_the_ending": 1, "outer_planes_before_relaxing": "H, Y at 0.7 Å, H at 1.5 Å, H at 3.0 Å", "on_the_relaxed_bare_face": "each element's outermost atom lies at a depth of 0.0 Å for H and 1.0 Å for Y", "note": "The lattice lengths are the unstrained crystal's, and the bare levels the strained film's.", "bare_work_function_eV": 3.06}, "fit": "4 cells of YH₂(111) on 3 of SrF₂(111), with [1-10] along [1-21], in 43.3 Å² and 102 atoms; the film is strained by −3.7% and −3.7% in the plane and +1.4% along its normal", "values": {"electron_barrier_eV": 1.66, "hole_barrier_eV": 7.41, "work_of_separation_J_per_m2": 0.38, "shortest_distance_across_A": 2.28, "interface_dipole_eV": 1.07}, "standard_errors": {}, "definitions": {"electron_barrier_eV": "The substrate's conduction edge less the Fermi level.", "hole_barrier_eV": "The Fermi level less the substrate's valence edge.", "work_of_separation_J_per_m2": "The energy to part the interface into two relaxed slabs, with the film still strained.", "shortest_distance_across_A": "The shortest distance between an atom of the substrate and one of the film.", "interface_dipole_eV": "How far joining raises the film's levels against the substrate's, from where a common vacuum level puts them."}, "search": ["the learned potential PET-MAD, with D3's dispersion, relaxed 32 placings, and has a work of separation of 0.66 J/m² for this one", "SrF₂ ends, before relaxing and in one cell of its face, in F, Sr at 0.8 Å, F at 1.7 Å", "YH₂ ends, before relaxing and in one cell of its face, in H, Y at 0.7 Å, H at 1.5 Å, H at 3.0 Å"], "other_endings": [], "bonding": "shortest distance across 2.28 Å (Y–F, the film's atom first); contacts within 1.17 times their covalent radii and 0.7 Å of both atoms' shortest: Y–F 4.6 per nm² at 2.28–2.57 Å", "structure": {"cell_A": [[0.0, 7.072, 0.0], [-6.124, -3.536, 0.0], [0.0, 0.0, 44.8]], "symbols": "F Sr F F Sr F F Sr F F Sr F F Sr F F Sr F F Sr F F Sr F F Sr F F Sr F F Sr F F Sr F F Sr F F Sr F F Sr F F Sr F F Sr F F Sr F H Y H H Y H H Y H H Y H H Y H H Y H H Y H H Y H H Y H H Y H H Y H H Y H H Y H H Y H H Y H H Y H", "substrate_atoms": 54, "positions_from_the_learned_potential_A": [[-4.08, 0.0, 6.82], [-2.04, 1.18, 7.64], [-4.08, 2.36, 8.47], [-2.04, 1.18, 10.11], [-4.08, 2.36, 10.95], [-4.08, -0.0, 11.79], [-4.08, 2.36, 13.45], [-4.08, -0.0, 14.29], [-2.04, 1.18, 15.12], [-4.08, -0.0, 16.79], [-2.04, 1.18, 17.62], [-4.08, 2.36, 18.46], [-2.04, 1.18, 20.12], [-4.08, 2.35, 20.87], [-4.08, 0.01, 21.82], [-4.13, 2.38, 23.33], [-4.07, 0.19, 24.25], [-2.0, 1.21, 24.95], [-6.12, 3.54, 6.82], [-4.08, 4.71, 7.64], [-6.12, -1.18, 8.47], [-4.08, -2.36, 10.11], [-0.0, 2.36, 10.95], [0.0, 0.0, 11.79], [-6.12, -1.18, 13.45], [0.0, 0.0, 14.29], [-4.08, 4.71, 15.12], [0.0, 0.0, 16.79], [-4.08, 4.71, 17.62], [-6.12, -1.18, 18.46], [-4.08, 4.71, 20.12], [-6.11, -1.18, 20.89], [-0.07, 0.02, 21.82], [-5.95, -1.18, 23.59], [-0.04, 7.04, 24.23], [-3.95, 3.71, 25.57], [-2.04, 3.54, 6.82], [-6.12, 1.18, 7.64], [-2.04, 5.89, 8.47], [-6.12, 1.18, 10.11], [-2.04, -1.18, 10.95], [-2.04, 3.54, 11.79], [-2.04, 5.89, 13.45], [-2.04, 3.54, 14.29], [-0.0, 4.71, 15.12], [-2.04, 3.54, 16.79], [-6.12, 1.18, 17.62], [-2.04, 5.89, 18.46], [-6.12, 1.18, 20.12], [-2.06, -1.18, 20.9], [-1.99, 3.52, 21.81], [-2.17, -1.23, 23.55], [-1.96, 3.49, 24.22], [-0.12, 4.85, 25.3], [-5.51, 3.42, 37.98], [-0.41, 5.18, 36.99], [-4.5, 1.65, 36.25], [-0.42, 5.18, 34.8], [-4.5, 1.64, 33.98], [-5.52, 3.41, 33.18], [-4.51, 1.65, 31.73], [-5.52, 3.4, 30.92], [-0.41, 5.17, 30.06], [-5.53, 3.36, 28.6], [-0.39, 5.13, 27.75], [-4.39, 1.49, 27.05], [-5.51, -0.12, 37.98], [-0.41, 1.64, 36.99], [-4.5, -1.89, 36.25], [-0.42, 1.64, 34.8], [-4.5, -1.89, 33.98], [-5.52, -0.12, 33.18], [-4.5, -1.9, 31.73], [-5.53, -0.12, 30.96], [-0.42, 1.65, 30.15], [-5.54, -0.11, 28.71], [-0.44, 1.64, 28.01], [-4.6, -1.65, 27.05], [-2.45, 5.19, 37.98], [-3.47, 3.41, 36.99], [-1.44, 3.41, 36.25], [-3.48, 3.41, 34.8], [-1.44, 3.41, 33.98], [-2.46, 5.18, 33.18], [-1.44, 3.41, 31.74], [-2.45, 5.16, 30.93], [-3.49, 3.41, 30.08], [-2.41, 5.11, 28.62], [-3.52, 3.43, 27.77], [-1.45, 3.32, 26.97], [-2.45, 1.65, 37.98], [-3.47, -0.12, 36.99], [-1.44, -0.12, 36.25], [-3.48, -0.12, 34.8], [-1.44, -0.13, 33.98], [-2.46, 1.64, 33.18], [-1.44, -0.13, 31.73], [-2.47, 1.65, 30.96], [-3.48, -0.13, 30.2], [-2.49, 1.71, 28.69], [-3.44, -0.13, 28.09], [-1.42, -0.13, 27.06]], "relaxed_positions_A": [[-4.08, 0.0, 6.82], [-2.04, 1.18, 7.64], [-4.08, 2.36, 8.47], [-2.04, 1.18, 10.11], [-4.08, 2.36, 10.95], [-4.08, 0.0, 11.79], [-4.08, 2.36, 13.45], [-4.08, 0.0, 14.29], [-2.04, 1.18, 15.12], [-4.08, 0.0, 16.79], [-2.04, 1.18, 17.62], [-4.08, 2.36, 18.46], [-2.04, 1.18, 20.12], [-4.08, 2.36, 20.93], [-4.08, 0.02, 21.8], [-4.15, 2.37, 23.33], [-4.09, 0.18, 24.35], [-2.0, 1.21, 24.79], [-6.12, 3.54, 6.82], [-4.08, 4.71, 7.64], [-6.12, -1.18, 8.47], [-4.08, -2.36, 10.11], [-0.0, 2.36, 10.95], [0.0, 0.0, 11.79], [-6.12, -1.18, 13.45], [0.0, 0.0, 14.29], [-4.08, 4.71, 15.12], [0.0, 0.0, 16.79], [-4.08, 4.71, 17.62], [-6.12, -1.18, 18.46], [-4.08, 4.71, 20.12], [-6.1, -1.18, 20.97], [-0.05, 0.01, 21.81], [-5.94, -1.18, 23.53], [-0.02, 7.05, 24.29], [-3.97, 3.69, 25.55], [-2.04, 3.54, 6.82], [-6.12, 1.18, 7.64], [-2.04, 5.89, 8.47], [-6.12, 1.18, 10.11], [-2.04, -1.18, 10.95], [-2.04, 3.54, 11.79], [-2.04, 5.89, 13.45], [-2.04, 3.54, 14.29], [0.0, 4.71, 15.12], [-2.04, 3.54, 16.79], [-6.12, 1.18, 17.62], [-2.04, 5.89, 18.46], [-6.12, 1.18, 20.12], [-2.06, -1.17, 20.97], [-2.0, 3.52, 21.79], [-2.19, -1.24, 23.5], [-1.97, 3.5, 24.26], [-0.1, 4.82, 25.22], [-5.5, 3.41, 37.91], [-0.4, 5.17, 36.92], [-4.49, 1.64, 36.18], [-0.4, 5.17, 34.73], [-4.49, 1.63, 33.9], [-5.51, 3.4, 33.11], [-4.5, 1.64, 31.69], [-5.51, 3.39, 30.83], [-0.4, 5.15, 30.02], [-5.53, 3.37, 28.53], [-0.38, 5.11, 27.76], [-4.35, 1.46, 26.94], [-5.5, -0.13, 37.91], [-0.4, 1.64, 36.92], [-4.49, -1.9, 36.18], [-0.4, 1.64, 34.73], [-4.49, -1.9, 33.9], [-5.51, -0.13, 33.11], [-4.49, -1.92, 31.69], [-5.52, -0.13, 30.9], [-0.42, 1.64, 30.1], [-5.51, -0.12, 28.66], [-0.43, 1.65, 27.97], [-4.64, -1.5, 26.82], [-2.44, 5.18, 37.91], [-3.46, 3.4, 36.92], [-1.42, 3.4, 36.18], [-3.47, 3.4, 34.73], [-1.43, 3.4, 33.9], [-2.45, 5.17, 33.11], [-1.43, 3.4, 31.7], [-2.44, 5.15, 30.86], [-3.47, 3.4, 30.04], [-2.41, 5.11, 28.55], [-3.51, 3.42, 27.76], [-1.46, 3.31, 26.87], [-2.44, 1.64, 37.91], [-3.46, -0.13, 36.92], [-1.42, -0.13, 36.18], [-3.47, -0.13, 34.73], [-1.43, -0.13, 33.9], [-2.45, 1.64, 33.11], [-1.43, -0.14, 31.69], [-2.45, 1.65, 30.9], [-3.47, -0.13, 30.16], [-2.47, 1.7, 28.64], [-3.44, -0.14, 28.06], [-1.4, -0.15, 26.93]], "largest_force_eV_per_A": 0.044}, "run_times": ["structure search with the learned potential PET-MAD and D3 (102 atoms): 154 s on 16 vCPUs (AMD EPYC).", "r²SCAN+rVV10 potentials and edges of a bulk crystal in our DFT code (3 atoms): 8 s on 16 vCPUs (Intel Xeon).", "HSE06 band edges of a bulk crystal in our DFT code (3 atoms): 9 s on 16 vCPUs (Intel Xeon).", "r²SCAN+rVV10 relaxation of a slab in our DFT code, 3 runs (48 to 102 atoms): 33 to 975 s each on 16 vCPUs (AMD EPYC, Intel Xeon).", "r²SCAN+rVV10 single point of a slab in our DFT code, 3 runs (48 to 102 atoms): 25 to 179 s each on 16 vCPUs (AMD EPYC)."]}